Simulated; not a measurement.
{"subject": "Segregation of Al to the Σ11 (113)[1-10] symmetric tilt boundary of Ir (fcc)", "series": ["Guests at the Σ11 (113)[1-10] symmetric tilt boundary of Ir (fcc), in which the guest changes", "Al at the grain boundaries of Ir (fcc), in which the boundary changes", "Al at the Σ11 (113)[1-10] symmetric tilt boundary of fcc metals, in which the host changes"], "method": "Plane-wave PAW r²SCAN, at a cutoff of 570 eV, with no spin–orbit coupling, zero-point energy or entropy. The periodic cell has 154 sites and one guest for every 0.86 nm² of the boundary, 9.0 Å from its images. Its size is fixed, and its second boundary, whose atoms are held, is 12.9 Å away. The learned potential PET-MAD proposed forms at the boundary from 19 starts. r²SCAN relaxed 4 of those forms, mostly the likeliest to be lowest. The perfect crystal, in a cell of 108 sites, was searched likewise. The starts had the guest both on sites and in holes, and an atom that it replaces goes to the perfect crystal. A guest beside a vacancy wasn't tried, and a large one may lie lower there. Relaxations ran to 0.015 eV/Å, looser than the program's default, on 4 k-points with a Gaussian smearing of 0.25 eV. Each energy is a single point on 28 k-points, at a smearing of 0.15 eV, with a search for lower electronic states, extrapolated to no smearing. In those the program solves a few k-points and interpolates to the rest, which isn't its default, and the search's trials take a coarser mesh. The other cells' meshes are about as dense. The other methods are such single points on r²SCAN's lowest structures, scaled to their own volume of Ir: PBEsol (330 eV, lengths × 0.9959) and RPBE (330 eV, lengths × 1.011). Neighbours are an element's atoms up to 1.25 times as far as its nearest. A segregation energy is a form's energy less that of the guest's lowest form in the perfect crystal, so a negative one means that the boundary binds it. Whether the guest would dissolve or precipitate isn't tested.", "known_errors": "In our tests on 14 cases in metals, twice the area moved the lowest segregation energy by 0.04 eV on average (6% of the mean size, and at most 0.20 eV), and the change in the work of separation by 0.05 eV on average (5% of the mean size, and at most 0.39 eV). Harder searches on other potentials found a form over 0.05 eV lower, in the bulk or at the boundary, in none of 40 random cases, and on the faces in 1 of 40.", "lab_check": "This sort missed its lab check, of segregation energies in metals. Differences between guests' enthalpies in one metal were off by 0.43 eV, or 139% of their measured size. The median of three of our higher-energy boundaries stood for a polycrystal. Ours is the lowest site's energy at 0 K, while a measurement is made hot, and averages over many sites.", "clean_boundary": {"method": "r²SCAN", "crystal": "fcc", "sigma": 11, "disorientation_deg": 50.48, "energy_J_m2": 0.605, "excess_volume_A": 0.13, "work_of_separation_J_m2": 5.66, "roomiest_hole_radius_A": 2.08, "roomiest_hole_radius_in_the_bulk_A": 1.92, "repeat_in_coincidence_cells": 1, "found_by": "A search of 2,755 trials on interatomic potentials, ranked by the learned PET-MAD, varied the grains' slide, the boundary's number of atoms and its repeat, at the crystal's composition. r²SCAN relaxed the lowest candidates, and this is the lowest of those that ended soundly, or the simplest that ties with it."}, "in_the_perfect_crystal": [{"form": "in place of Ir", "r²SCAN": {"site_without_the_guest": {"neighbours": "12 Ir at a mean 2.72 Å", "Voronoi_volume_A3": 14.2}, "guest_to_neighbours_A": {"Ir": [2.71, 2.71, 2.71, 2.71, 2.71, 2.71, 2.71, 2.71, 2.71, 2.71, 2.71, 2.71]}, "guest_Voronoi_volume_A3": 14.1, "largest_move_of_the_host_A": 0.01, "guest_Bader_charge_e": 2.32}}], "at_the_boundary": [{"form": "in place of Ir, 1.3 Å from the plane", "such_places_per_nm2": 16.32, "r²SCAN": {"site_without_the_guest": {"neighbours": "11 Ir at a mean 2.70 Å", "Voronoi_volume_A3": 14.6}, "guest_to_neighbours_A": {"Ir": [2.52, 2.67, 2.67, 2.68, 2.69, 2.69, 2.73, 2.73, 2.74, 2.75, 2.79]}, "guest_Voronoi_volume_A3": 14.5, "largest_move_of_the_host_A": 0.05, "guest_Bader_charge_e": 2.29, "segregation_energy_eV": -0.21}}, {"form": "in place of Ir, 3.6 Å from the plane (the tightest site)", "such_places_per_nm2": 16.32, "r²SCAN": {"site_without_the_guest": {"neighbours": "12 Ir at a mean 2.71 Å", "Voronoi_volume_A3": 14.1}, "guest_to_neighbours_A": {"Ir": [2.67, 2.67, 2.69, 2.69, 2.7, 2.7, 2.7, 2.71, 2.72, 2.74, 2.74, 2.75]}, "guest_Voronoi_volume_A3": 14.0, "largest_move_of_the_host_A": 0.02, "guest_Bader_charge_e": 2.32, "segregation_energy_eV": 0.01}}, {"form": "in place of Ir, on the plane (the roomiest site)", "such_places_per_nm2": 8.16, "r²SCAN": {"site_without_the_guest": {"neighbours": "12 Ir at a mean 2.75 Å", "Voronoi_volume_A3": 15.0}, "guest_to_neighbours_A": {"Ir": [2.72, 2.72, 2.72, 2.72, 2.73, 2.73, 2.74, 2.74, 2.81, 2.81, 2.81, 2.82]}, "guest_Voronoi_volume_A3": 15.0, "largest_move_of_the_host_A": 0.03, "guest_Bader_charge_e": 2.27, "segregation_energy_eV": 0.01}}, {"form": "in place of Ir, 2.3 Å from the plane", "such_places_per_nm2": 16.32, "r²SCAN": {"site_without_the_guest": {"neighbours": "12 Ir at a mean 2.72 Å", "Voronoi_volume_A3": 14.3}, "guest_to_neighbours_A": {"Ir": [2.64, 2.65, 2.65, 2.71, 2.71, 2.73, 2.73, 2.74, 2.75, 2.75, 2.75, 2.75]}, "guest_Voronoi_volume_A3": 14.1, "largest_move_of_the_host_A": 0.03, "guest_Bader_charge_e": 2.32, "segregation_energy_eV": 0.06}}], "lowest_form": {"segregation_energy_eV": {"r²SCAN": -0.21, "PBEsol": -0.23, "RPBE": -0.21}, "agreement": "The methods agree on the sign. In r²SCAN, PBEsol and RPBE the boundary binds the guest. They span 0.02 eV, or 9% of the largest."}, "cohesion": {"method": "The cell is parted at the weakest cut that was found for the clean boundary (others may be as weak) by 13 Å of vacuum, with a dipole correction, and relaxed. The change in the work of separation is the guest's energy on the faces less that in its lowest form at the boundary (Rice and Wang's measure), so a positive one strengthens it and a negative one embrittles it. This is ideal brittle parting, with no plasticity, and it matters only as far as the guest gathers there. r²SCAN relaxed 3 of the potential's forms on the faces.", "lab_check": "This sort passed its lab check, of the sign of a guest's effect on cohesion in metals. Most of those measurements are loose, and the size of the change is unchecked.", "with_the_guest_in_its_lowest_form_on_or_just_under_either_face": {"form": "added, 1.0 Å beyond the outermost plane of a face", "r²SCAN": {"guest_to_neighbours_A": {"Ir": [2.5, 2.5, 2.58, 2.58, 2.71]}, "largest_move_of_the_host_A": 0.09, "guest_Bader_charge_e": 1.69, "change_in_work_function_eV": -0.25, "segregation_energy_eV": -0.68}, "change_in_work_of_separation_eV_per_guest": {"r²SCAN": -0.47, "PBEsol": -0.59, "RPBE": -0.32}, "at_this_coverage": {"r²SCAN": {"J_m2": -0.09, "percent_of_the_clean_work": -1.6}}, "agreement": "The methods agree on the sign. In r²SCAN, PBEsol and RPBE it lowers the work of separation of the boundary. They span 0.27 eV, or 46% of the largest."}, "with_the_guest_left_where_that_cut_finds_it": {"form": "in place of Ir, in the outermost plane of a face", "r²SCAN": {"site_without_the_guest": {"neighbours": "7 Ir at a mean 2.64 Å"}, "guest_to_neighbours_A": {"Ir": [2.62, 2.62, 2.64, 2.64, 2.67, 2.75, 2.75]}, "largest_move_of_the_host_A": 0.05, "guest_Bader_charge_e": 1.8, "change_in_work_function_eV": -0.16, "segregation_energy_eV": -0.47}, "change_in_work_of_separation_eV_per_guest": {"r²SCAN": -0.25, "PBEsol": -0.42, "RPBE": -0.18}, "at_this_coverage": {"r²SCAN": {"J_m2": -0.05, "percent_of_the_clean_work": -0.8}}, "agreement": "The methods agree on the sign. In r²SCAN, PBEsol and RPBE it lowers the work of this parting, which isn't the easiest. They span 0.24 eV, or 57% of the largest."}}, "structure": {"about": "The lowest form at the boundary, relaxed in r²SCAN, in Å, from the guest outwards. The boundary is normal to z.", "cell": [[9.516, -4.509, 0.0], [0.0, 9.017, 0.0], [0.0, 0.0, 25.764]], "atoms": "Al 0.00 0.00 0.00; Ir 0.00 0.03 2.52; Ir 1.36 2.04 -1.07; Ir -1.36 2.03 -1.06; Ir 0.00 -2.46 -1.07; Ir 1.35 -0.42 -2.29; Ir -1.35 -0.42 -2.29; Ir 2.73 -0.01 -0.03; Ir -2.73 -0.02 -0.03; Ir -1.38 -2.01 1.25; Ir 1.38 -2.02 1.26; Ir 0.00 2.49 1.28; Ir -2.71 0.00 2.55; Ir 2.72 0.00 2.55; Ir 0.00 1.64 -3.41; Ir 2.70 -2.46 -1.08; Ir -2.71 -2.46 -1.08; Ir -2.71 2.47 1.26; Ir 2.72 2.47 1.26; Ir 0.00 -2.45 3.58; Ir -1.36 2.04 3.60; Ir 1.36 2.04 3.60; Ir 0.00 -0.82 -4.59; Ir 1.36 -2.87 -3.43; Ir 2.72 1.64 -3.42; Ir -1.35 -2.87 -3.43; Ir -2.72 1.64 -3.42; Ir 0.00 4.08 -2.28; Ir 4.07 2.04 -1.07; Ir -4.08 2.04 -1.07; Ir -4.08 -0.41 -2.29; Ir 4.08 -0.41 -2.29; Ir 1.36 -4.51 -0.02; Ir -1.36 4.51 -0.02; Ir -4.08 -2.03 1.27; Ir 4.08 -2.03 1.26; Ir 1.36 -0.42 4.82; Ir -1.36 -0.42 4.83; Ir 2.71 -2.46 3.61; Ir -2.71 -2.46 3.61; Ir 1.36 -4.51 2.56; Ir -1.36 4.51 2.56; Ir 2.72 -0.83 -4.61; Ir -2.73 -0.83 -4.61; Ir -2.72 4.10 -2.29; Ir -4.08 2.04 3.61; Ir 4.08 2.04 3.61; Ir 1.36 1.23 -5.75; Ir -1.36 1.22 -5.75; Ir 1.36 3.68 -4.60; Ir -1.36 3.68 -4.60; Ir 4.07 -2.88 -3.42; Ir 2.72 -4.92 -2.30; Ir 4.07 -4.50 -0.03; Ir -4.07 4.51 -0.03; Ir 0.00 1.64 5.96; Ir -4.08 -0.41 4.82; Ir 0.00 4.09 4.82; Ir 4.08 -0.41 4.82; Ir -4.07 4.51 2.56; Ir 4.07 -4.51 2.56; Ir 0.00 -3.28 -5.75; Ir 1.36 -2.87 5.96; Ir -1.36 -2.87 5.96; Ir -2.72 1.64 5.96; Ir 2.72 1.64 5.96; Ir -2.72 4.10 4.82; Ir -4.08 1.23 -5.75; Ir 4.08 1.23 -5.75; Ir 2.72 -3.28 -5.75; Ir 1.35 -1.24 -6.92; Ir -1.36 -1.24 -6.92; Ir -4.08 3.68 -4.60; Ir 0.00 -0.82 7.13; Ir 2.72 -4.92 4.82; Ir 0.00 3.27 -6.92; Ir 2.72 -0.82 7.12; Ir -2.72 -0.82 7.12; Ir 4.08 -2.87 5.96; Ir 0.00 0.82 -8.06; Ir 4.07 -1.24 -6.91; Ir -4.07 -1.24 -6.91; Ir -2.72 3.27 -6.92; Ir -4.07 6.14 -3.42; Ir 4.08 -5.33 -4.60; Ir 1.36 3.69 7.13; Ir -1.36 3.69 7.13; Ir -1.36 1.23 8.28; Ir 1.36 1.23 8.28; Ir 2.72 0.82 -8.06; Ir -2.72 0.82 -8.06; Ir -2.72 5.74 -5.75; Ir 0.00 -3.28 8.28; Ir 1.36 -3.69 -8.06; Ir -1.36 -3.69 -8.06; Ir -4.08 3.69 7.13; Ir -4.08 1.23 8.28; Ir 2.72 -3.28 8.28; Ir 4.08 1.23 8.28; Ir 2.72 -5.74 -6.92; Ir 0.00 -1.64 -9.27; Ir -4.08 6.15 5.96; Ir -1.36 -1.24 9.45; Ir 1.36 -1.24 9.45; Ir 4.08 -3.69 -8.06; Ir 4.08 -5.33 7.13; Ir -2.72 -1.64 -9.27; Ir -1.36 2.87 -9.27; Ir 1.36 2.87 -9.27; Ir 2.72 -1.64 -9.27; Ir 0.00 3.27 9.45; Ir -4.08 -1.23 9.45; Ir -2.72 3.27 9.45; Ir 4.08 -1.23 9.45; Ir 1.36 0.40 -10.32; Ir -1.36 0.40 -10.32; Ir -2.72 5.74 8.28; Ir -4.08 5.33 -8.06; Ir -4.08 2.87 -9.27; Ir 0.00 0.82 10.59; Ir 2.72 0.82 10.59; Ir -2.72 0.82 10.59; Ir 4.08 0.40 -10.32; Ir -4.08 0.40 -10.32; Ir 0.00 -4.10 -10.32; Ir -1.36 -3.69 10.59; Ir 1.36 -3.69 10.59; Ir 2.72 -5.74 9.45; Ir 2.72 -4.10 -10.32; Ir -2.72 4.91 -10.32; Ir 4.08 -6.14 -9.27; Ir 0.00 2.43 -11.62; Ir 1.36 -2.07 -11.62; Ir -1.36 -2.07 -11.62; Ir 0.00 -1.64 11.80; Ir 4.08 -3.69 10.59; Ir 2.72 2.43 -11.62; Ir -2.72 2.43 -11.62; Ir 2.72 -1.64 11.80; Ir -2.72 -1.64 11.81; Ir -1.36 2.87 11.81; Ir 1.36 2.87 11.81; Ir 4.08 -2.07 -11.62; Ir -4.08 -2.07 -11.62; Ir -4.08 5.33 10.59; Ir -4.08 2.87 11.81; Ir 1.36 0.40 12.86; Ir -1.36 0.40 12.86; Ir 4.08 0.40 12.86; Ir -4.08 0.40 12.86; Ir 0.00 -4.10 12.86; Ir 2.72 -4.10 12.86; Ir 4.08 -6.15 11.81; Ir -2.72 4.91 12.86"}, "run_times": ["relaxations with the learned potential PET-MAD, which propose the guest's sites, 3 runs (108 to 154 atoms): 101 to 210 s each on 16 vCPUs (AMD EPYC, Intel Xeon).", "r²SCAN relaxation, 3 runs (108 to 109 atoms): 135 to 451 s each on 8 vCPUs (AMD EPYC).", "r²SCAN single point, with a search for lower electronic states, in the DFT code, 2 runs (108 atoms): 302 to 491 s each on 16 vCPUs (AMD EPYC).", "PBEsol stresses of the perfect crystal, for its lattice, in the DFT code (1 atoms): 5 s on 16 vCPUs (AMD EPYC).", "PBEsol single point, with a search for lower electronic states, in the DFT code, 2 runs (108 atoms): 139 to 180 s each on 8 vCPUs (AMD EPYC).", "RPBE stresses of the perfect crystal, for its lattice, in the DFT code (1 atoms): 5 s on 16 vCPUs (AMD EPYC).", "RPBE single point, with a search for lower electronic states, in the DFT code, 2 runs (108 atoms): 145 to 211 s each on 8 vCPUs (AMD EPYC).", "r²SCAN relaxation (154 atoms): 15 s on one H100.", "r²SCAN relaxation, 9 runs (154 to 155 atoms): 12 to 19 s each on one H200.", "r²SCAN relaxation (154 atoms): 213 s on 16 vCPUs (AMD EPYC).", "r²SCAN single point, with a search for lower electronic states, in the DFT code (154 atoms): 69 s on one H100.", "r²SCAN single point, with a search for lower electronic states, in the DFT code, 7 runs (154 to 155 atoms): 68 to 118 s each on one H200.", "PBEsol single point, with a search for lower electronic states, in the DFT code, 3 runs (154 to 155 atoms): 24 to 40 s each on one H200.", "PBEsol single point, with a search for lower electronic states, in the DFT code (154 atoms): 652 s on 16 vCPUs (AMD EPYC).", "RPBE single point, with a search for lower electronic states, in the DFT code, 4 runs (154 to 155 atoms): 27 to 35 s each on one H200.", "RPBE single point, with a search for lower electronic states, in the DFT code (154 atoms): 777 s on 16 vCPUs (AMD EPYC).", "PBEsol single point, with a search for lower electronic states, in the DFT code (154 atoms): 36 s on one H100."]}